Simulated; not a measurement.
{"material": "Fm-3m HfO₂(111) on P4₂/nmc ZrO₂(101)", "family": "junctions of semiconductors and insulators", "design": {"substrate": "ZrO2 P4_2/nmc", "film": "HfO2 Fm-3m", "fit": 1}, "method": "One abrupt interface between two stoichiometric slabs in vacuum, at 0 K, with the film strained to the substrate. Indices are on the axes of each space group's standard setting. Each crystal was relaxed beforehand in r²SCAN+rVV10 in VASP. The learned potential PET-MAD ranked its faces and endings, and with D3 chose the arrangement, and but for magnetic metals and some other magnets set the film's thinning and inner displacements and each slab's far face, which DFT holds as they are. r²SCAN+rVV10 in our DFT code (PAW, 480 eV, dipole correction) relaxed up to 6 Å on each side of the interface, and the same atoms of each slab alone, for up to three pairs of endings. The values are those of the pair with the highest work of separation less the cost of its two cuts, which is the potential's less what the bare slabs gain in DFT. Band edges are those of the unstrained bulk crystals in HSE06, plus any spin–orbit shift from r²SCAN in VASP, lined up by the atoms' potentials in each slab's middle, and followed to the interface along any field there.", "check_against_measurements": {"summary": "The valence offsets were compared with published measurements on 103 pairs, whatever face was measured, and the conduction offsets on 40, many of them derived from measured gaps. They were 0.91 and 0.93 eV off (root mean square). Half of the valence offsets were within 0.38 eV, but 19 missed by over 1 eV, and the worst by 3.9 eV. Sorted afterwards, those with a face that is said to be made neutral by a partly filled plane, or with a warning of a field, did no better than predicting no change, and those with a gap of over 6 eV were about 1.2 eV off. The work and the dipole are unchecked. About a fifth of the library was added after this comparison: most of its magnets, ordered alloys and semimetals, every crystal of over 24 atoms, and those with Pr, Nd or a noble gas.", "properties": {"valence offset": {"bar": "missed, with a mean error in a change of 0.92 eV, against a bar of 0.35 and 1.76 for predicting no change", "least_change_taken_as_resolved": "0.95 eV"}, "conduction offset": {"bar": "missed, with a mean error in a change of 0.70 eV, against a bar of 0.35 and 1.42 for predicting no change", "least_change_taken_as_resolved": "0.95 eV"}}}, "known_limit": "Our DFT code often warns that a k-mesh, which is shifted off Γ, lacks the crystal's symmetry. For 107 bulk crystals with that warning, the HSE06 gaps were within 0.1 eV of VASP's. Its effect on the slabs is untested.", "warnings": ["Nothing tests whether the two crystals would react, or whether this interface could be grown. Other faces, endings or oxygen contents can give very different values."], "substrate": {"formula": "ZrO2", "space_group": "P4_2/nmc", "lattice_lengths_A": [3.596, 3.596, 5.201], "face": "(101)", "cells_in_the_ending": 1, "outer_planes_before_relaxing": "O₂, Zr₂ at 0.9 Å, O₂ at 1.6 Å, O₂ at 3.1 Å", "hse06_gap_eV": 5.69, "r2scan_rvv10_gap_without_spin_orbit_coupling_eV": 4.58, "spin_orbit_coupling_included": true, "bare_ionisation_energy_eV": 8.26, "bare_electron_affinity_eV": 2.57}, "film": {"formula": "HfO2", "space_group": "Fm-3m", "lattice_lengths_A": [5.038, 5.038, 5.038], "face": "(111)", "cells_in_the_ending": 1, "outer_planes_before_relaxing": "O, Hf at 0.7 Å, O at 1.5 Å, O at 2.9 Å", "note": "The lattice lengths are the unstrained crystal's, and the bare levels the strained film's.", "hse06_gap_eV": 5.43, "r2scan_rvv10_gap_without_spin_orbit_coupling_eV": 4.29, "spin_orbit_coupling_included": true, "bare_ionisation_energy_eV": 7.74, "bare_electron_affinity_eV": 2.31}, "fit": "2 cells of HfO₂(111) on 1 of ZrO₂(101), with [10-1] along [010], in 22.7 Å² and 84 atoms; the film is strained by +2.5% and +0.9% in the plane and −1.8% along its normal", "values": {"valence_offset_eV": 0.7, "conduction_offset_eV": 0.43, "work_of_separation_J_per_m2": 3.02, "shortest_distance_across_A": 2.07, "interface_dipole_eV": 0.18, "alignment": "staggered (type II), with the lower conduction edge in ZrO₂ and the higher valence edge in HfO₂"}, "standard_errors": {}, "definitions": {"valence_offset_eV": "The film's valence edge less the substrate's.", "conduction_offset_eV": "The film's conduction edge less the substrate's.", "work_of_separation_J_per_m2": "The energy to part the interface into two relaxed slabs, with the film still strained.", "shortest_distance_across_A": "The shortest distance between an atom of the substrate and one of the film.", "interface_dipole_eV": "How far joining raises the film's levels against the substrate's, from where a common vacuum level puts them."}, "search": ["the learned potential PET-MAD, with D3's dispersion, relaxed 32 placings, and has a work of separation of 2.99 J/m² for this one", "ZrO₂ ends, before relaxing and in one cell of its face, in O₂, Zr₂ at 0.9 Å, O₂ at 1.6 Å, O₂ at 3.1 Å", "HfO₂ ends, before relaxing and in one cell of its face, in O, Hf at 0.7 Å, O at 1.5 Å, O at 2.9 Å"], "other_endings": [], "bonding": "shortest distance across 2.07 Å (O–Zr, the film's atom first); contacts within 1.17 times their covalent radii and 0.7 Å of both atoms' shortest: O–Zr 8.8 per nm² at 2.07–2.36 Å, Hf–O 8.8 per nm² at 2.08–2.31 Å", "structure": {"cell_A": [[3.596, 0.0, 0.0], [0.0, 6.323, 0.0], [0.0, 0.0, 53.76]], "symbols": "O O Zr Zr O O O O Zr Zr O O O O Zr Zr O O O O Zr Zr O O O O Zr Zr O O O O Zr Zr O O O O Zr Zr O O O Hf O O Hf O O Hf O O Hf O O Hf O O Hf O O Hf O O Hf O O Hf O O Hf O O Hf O O Hf O O Hf O O Hf O", "substrate_atoms": 42, "positions_from_the_learned_potential_A": [[1.78, 5.76, 7.16], [0.0, 2.26, 7.38], [0.02, 4.58, 8.11], [1.79, 1.31, 7.99], [1.8, 3.7, 8.68], [3.59, 0.11, 8.94], [1.79, 1.54, 10.08], [0.0, 4.3, 10.35], [0.0, 0.29, 10.99], [1.8, 3.41, 10.94], [1.8, 5.74, 11.57], [3.59, 2.17, 11.84], [1.8, 3.61, 13.03], [0.0, 0.02, 13.32], [0.0, 2.33, 13.92], [1.8, 5.49, 13.92], [1.8, 1.47, 14.51], [0.0, 4.21, 14.8], [1.8, 5.66, 15.99], [0.0, 2.07, 16.28], [0.0, 4.37, 16.87], [1.8, 1.21, 16.87], [1.8, 3.52, 17.46], [0.0, 6.25, 17.76], [1.8, 1.38, 18.94], [0.0, 4.11, 19.24], [0.0, 0.09, 19.83], [1.8, 3.26, 19.83], [1.8, 5.56, 20.42], [0.0, 1.97, 20.72], [1.8, 3.42, 21.89], [3.59, 6.15, 22.19], [3.59, 2.14, 22.79], [1.8, 5.29, 22.78], [1.8, 1.28, 23.37], [3.6, 4.01, 23.67], [1.8, 5.46, 24.84], [3.59, 1.87, 25.15], [3.59, 4.19, 25.75], [1.79, 1.01, 25.73], [1.79, 3.33, 26.33], [3.6, 6.05, 26.62], [1.79, 5.2, 46.6], [1.79, 3.02, 45.83], [3.59, 4.12, 45.12], [1.79, 3.04, 43.72], [3.59, 4.1, 43.01], [1.79, 5.15, 42.31], [3.59, 4.08, 40.84], [1.79, 5.13, 40.14], [1.79, 3.03, 39.44], [1.79, 5.13, 37.98], [1.79, 3.02, 37.28], [3.59, 4.08, 36.58], [1.79, 3.02, 35.12], [3.59, 4.08, 34.43], [1.79, 5.14, 33.73], [3.59, 3.97, 32.31], [1.79, 5.13, 31.55], [1.8, 3.2, 30.72], [1.79, 5.36, 29.27], [1.79, 3.05, 28.64], [3.59, 3.92, 28.09], [3.59, 2.03, 46.6], [3.59, 6.18, 45.83], [1.79, 0.96, 45.12], [3.59, 6.2, 43.72], [1.8, 0.94, 43.01], [3.59, 1.99, 42.31], [1.79, 0.91, 40.84], [3.59, 1.97, 40.14], [3.59, 6.19, 39.44], [3.59, 1.97, 37.98], [3.59, 6.19, 37.28], [1.79, 0.92, 36.58], [3.59, 6.18, 35.12], [1.79, 0.92, 34.43], [3.59, 1.97, 33.73], [1.79, 1.03, 32.19], [3.59, 2.01, 31.58], [3.59, 6.04, 30.95], [3.6, 1.8, 29.5], [3.59, 6.24, 28.69], [1.8, 1.18, 27.79]], "relaxed_positions_A": [[1.78, 5.76, 7.16], [0.0, 2.26, 7.38], [0.02, 4.58, 8.11], [1.79, 1.31, 7.99], [1.8, 3.7, 8.68], [3.59, 0.11, 8.94], [1.79, 1.54, 10.08], [0.0, 4.3, 10.35], [0.0, 0.29, 10.99], [1.8, 3.41, 10.94], [1.8, 5.74, 11.57], [3.59, 2.17, 11.84], [1.8, 3.61, 13.03], [0.0, 0.02, 13.32], [0.0, 2.33, 13.92], [1.8, 5.49, 13.92], [1.8, 1.47, 14.51], [0.0, 4.21, 14.8], [1.8, 5.66, 15.99], [0.0, 2.07, 16.28], [0.0, 4.37, 16.87], [1.8, 1.21, 16.87], [1.8, 3.52, 17.46], [0.0, 6.25, 17.76], [1.8, 1.38, 18.94], [0.0, 4.11, 19.24], [0.0, 0.09, 19.83], [1.8, 3.26, 19.83], [1.8, 5.56, 20.42], [0.0, 1.97, 20.72], [1.8, 3.42, 21.9], [3.6, 6.15, 22.19], [3.59, 2.14, 22.79], [1.8, 5.3, 22.78], [1.8, 1.28, 23.38], [3.6, 4.01, 23.67], [1.8, 5.46, 24.85], [3.59, 1.88, 25.15], [3.59, 4.19, 25.75], [1.8, 1.01, 25.73], [1.79, 3.33, 26.35], [3.6, 6.06, 26.62], [1.8, 5.21, 46.6], [1.79, 3.03, 45.83], [3.59, 4.13, 45.12], [1.8, 3.05, 43.72], [3.6, 4.11, 43.01], [1.79, 5.16, 42.31], [3.59, 4.08, 40.84], [1.8, 5.14, 40.14], [1.79, 3.04, 39.44], [1.79, 5.14, 37.98], [1.8, 3.03, 37.28], [3.59, 4.09, 36.58], [1.79, 3.03, 35.13], [3.59, 4.09, 34.43], [1.79, 5.15, 33.73], [3.59, 3.99, 32.32], [1.79, 5.14, 31.54], [1.8, 3.2, 30.72], [1.79, 5.37, 29.27], [1.79, 3.06, 28.64], [3.59, 3.94, 28.1], [3.59, 2.04, 46.6], [3.59, 6.19, 45.83], [1.8, 0.97, 45.12], [3.59, 6.21, 43.72], [1.8, 0.95, 43.01], [3.59, 2.0, 42.31], [1.79, 0.92, 40.84], [3.59, 1.98, 40.14], [3.59, 6.2, 39.44], [3.59, 1.98, 37.98], [3.59, 6.19, 37.28], [1.79, 0.93, 36.58], [3.59, 6.19, 35.13], [1.8, 0.93, 34.43], [3.59, 1.98, 33.73], [1.79, 1.03, 32.19], [3.59, 2.02, 31.57], [3.59, 6.05, 30.95], [3.6, 1.81, 29.5], [3.59, 6.24, 28.69], [1.8, 1.18, 27.8]], "largest_force_eV_per_A": 0.033}, "run_times": ["structure search with the learned potential PET-MAD and D3 (84 atoms): 177 s on 16 vCPUs (AMD EPYC).", "r²SCAN+rVV10 potentials and edges of a bulk crystal in our DFT code, 2 runs (3 to 6 atoms): 4 to 7 s each on 16 vCPUs (AMD EPYC, Intel Xeon).", "HSE06 band edges of a bulk crystal in our DFT code, 2 runs (3 to 6 atoms): 6 to 8 s each on 16 vCPUs (AMD EPYC, Intel Xeon).", "r²SCAN+rVV10 relaxation of a slab in our DFT code, 3 runs (42 to 84 atoms): 48 to 320 s each on 16 vCPUs (AMD EPYC, Intel Xeon).", "r²SCAN+rVV10 single point of a slab in our DFT code, 3 runs (42 to 84 atoms): 18 to 100 s each on 16 vCPUs (AMD EPYC)."]}